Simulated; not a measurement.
{"formula": "Sr3AlP3", "space_group": "Pnma", "property": "band gap", "method": {"name": "HSE06, without phonons or spin–orbit coupling, but for the values that name the coupling", "program": "dft", "known_error": "In our tests on 150 semiconductors to which it gave 1 to 4 eV, HSE06 missed the measured gap by 0.3 eV on average, and was up to about 1 eV too narrow in ionic ones."}, "caution": "The crystal's structure or ground state is in some doubt; see the notes after the results.", "structure": {"cell": {"a": 12.731, "b": 4.245, "c": 13.507}, "sites": [["Sr", "4c", 0.0798, 0.25, 0.1038], ["Sr", "4c", 0.276, 0.25, 0.2953], ["Sr", "4c", 0.3635, 0.25, -0.0005], ["Al", "4c", 0.0565, 0.25, 0.7049], ["P", "4c", 0.0375, 0.25, 0.3446], ["P", "4c", 0.0887, 0.25, 0.8794], ["P", "4c", 0.2293, 0.25, 0.6286]], "relaxed_in": "r²SCAN+rVV10", "starting_structure": "a guess, made by putting other elements into another crystal's structure, and relaxing or resizing it with learned potentials"}, "values": {"band_gap_eV": 1.39, "gap_type": "direct", "valence_top_at": "Γ", "conduction_bottom_at": "Γ", "least_direct_gap_eV": 1.39, "band_gap_with_spin_orbit_eV": 1.38}, "ground_state": {"method": "r²SCAN+rVV10", "program": "dft", "energy_above_hull_meV_per_atom": 17, "band_gap_eV": 1.03, "magnetic_order": "none"}, "notes_on_the_results": {"notes": ["The gap with spin–orbit coupling is HSE06's, less the 0.01 eV that the coupling takes from the gap in r²SCAN on this structure.", "The remaining notes are on the crystal's structure and ground state.", "The crystal lies 17 meV per atom above another structure of this formula, one built by analogy with a form of Sr₃GaP₃, in space group Cmce."]}, "run_times": {"this_property": ["HSE06 single point with band energies (28 atoms, 12 k-points, bands at 2 k-points): 28 s on 32 vCPUs (AMD EPYC).", "r²SCAN single point (28 atoms, 12 k-points): 16 s on 4 vCPUs (AMD EPYC).", "r²SCAN single point (28 atoms, 48 k-points): 10 s on 16 vCPUs (AMD EPYC).", "r²SCAN single point with band energies (28 atoms, 12 k-points, bands at 45 k-points): 14 s on 16 vCPUs (AMD EPYC).", "r²SCAN single point with band energies (28 atoms, 12 k-points, bands at 4 k-points): 19 s on 4 vCPUs (AMD EPYC).", "r²SCAN+SOC single point with band energies (28 atoms, 12 k-points, with a search for the band edges over many further k-points): 36 s on 16 vCPUs (AMD EPYC).", "Together these used 33 vCPU-minutes.", "Of these, the runs added for a study of the band edges with spin–orbit coupling (methods run: r²SCAN, r²SCAN+SOC) used 18 vCPU-minutes.", "A calculation may also rest on runs that weren't added for it."]}}